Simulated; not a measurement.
{"formula": "FrHS2O6F2", "space_group": "C2/c", "property": "Bader charges", "method": {"name": "r²SCAN, with Bader's analysis of the density", "program": "our DFT code", "known_error": "In our tests on over 100 crystals, our DFT code's and VASP's mean charges of an element differed by 0.01 e in the median, and by about 0.3 e at most, in perchlorates, where our DFT code's match a calculation with all the electrons."}, "notes": ["A Bader charge is not an oxidation state: in a salt it's usually smaller, and in an alloy it also counts how the atoms share the space.", "Our own script averages the atoms' charges, and gives any maximum of the density on a bond between two like atoms of a non-metal or metalloid to those atoms.", "The values leave out spin–orbit coupling.", "The remaining notes are on the crystal's structure and ground state.", "Nearly all the compounds of Fr from which the hull is built are copies of like elements' compounds, so a missing competing phase is likelier than usual.", "The gap in r²SCAN is typically 20 to 30% too narrow, by our tests."], "structure": {"cell": {"a": 13.908, "b": 7.782, "c": 9.627, "beta": 129.74}, "sites": [["Fr", "4e", 0, 0.1163, 0.25], ["H", "4c", 0.25, 0.25, 0], ["S", "8f", 0.1719, 0.3477, 0.7211], ["O", "8f", 0.0781, 0.2177, 0.6483], ["O", "8f", 0.2197, 0.3847, 0.6301], ["O", "8f", 0.227, 0.1649, 0.0797], ["F", "8f", 0.1043, 0.4803, 0.2053]], "relaxed_in": "r²SCAN", "starting_structure": "a guess, made by putting other elements into another crystal's structure, with its cell estimated from like compounds, by learned potentials and a fit to DFT's volumes"}, "values": {"mean_charges_e": {"Fr": 0.97, "H": 0.68, "S": 4.05, "O": -1.38, "F": -0.73}, "mean_basin_volumes_Å3": {"Fr": 41.1, "H": 1.1, "S": 3.8, "O": 18.8, "F": 16.5}}, "ground_state": {"method": "r²SCAN", "program": "our DFT code", "energy_above_hull_meV_per_atom": 0, "magnetic_order": "none"}, "notes_on_the_results": {"notes": ["The basins leave out 2% of the cell, where the density is under 0.001 electrons per bohr³."]}, "run_times": {"this_property": ["Our DFT code, r²SCAN single point with Bader charges (24 atoms, 96 k-points): 20 s on 16 vCPUs (Intel Xeon)."]}}